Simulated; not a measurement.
{"formula": "Cu15Zn", "space_group": "P4/mmm", "property": "Bader charges", "method": {"name": "r²SCAN, with Bader's analysis of the density", "program": "our DFT code", "known_error": "In our tests on over 100 crystals, our DFT code's and VASP's mean charges of an element differed by 0.01 e in the median, and by about 0.3 e at most, in perchlorates, where our DFT code's match a calculation with all the electrons."}, "notes": ["Sites are numbered by element in the order of the structure's list, and are given only where an element's atoms differ by 0.05 e or more.", "A Bader charge is not an oxidation state: in a salt it's usually smaller, and in an alloy it also counts how the atoms share the space.", "Our own script averages the atoms' charges, and gives any maximum of the density on a bond between two like atoms of a non-metal or metalloid to those atoms.", "Electrons between the atoms, as in an electride, count as an atom's unless the density has a maximum there."], "structure": {"cell": {"a": 3.588, "c": 14.367}, "sites": [["Cu", "1a", 0, 0, 0], ["Cu", "1b", 0, 0, 0.5], ["Cu", "1c", 0.5, 0.5, 0], ["Cu", "2g", 0, 0, 0.2481], ["Cu", "2h", 0.5, 0.5, 0.2475], ["Cu", "4i", 0, 0.5, 0.1239], ["Cu", "4i", 0, 0.5, 0.3721], ["Zn", "1d", 0.5, 0.5, 0.5]], "relaxed_in": "r²SCAN", "starting_structure": "a guess, made by putting other elements into another crystal's structure, and relaxing or resizing it with learned potentials"}, "values": {"mean_charges_e": {"Cu": -0.02, "Zn": 0.24}, "charges_of_unlike_sites_e": {"Cu1": 0.0, "Cu2": -0.08, "Cu3": 0.0, "Cu4": 0.0, "Cu5": -0.01, "Cu6": 0.0, "Cu7": -0.04}, "mean_basin_volumes_Å3": {"Cu": 11.6, "Zn": 11.6}}, "ground_state": {"method": "r²SCAN", "program": "our DFT code", "energy_above_hull_meV_per_atom": 1, "magnetic_order": "none"}, "notes_on_the_results": {"notes": ["The remaining notes are on the crystal's structure and ground state.", "An estimate puts this formula's other structure higher. It rests on a stored DFT result in our DFT code's r²SCAN+rVV10, shifted by a fit to the scale of our DFT code's r²SCAN. Only the shift depends on a structure that a learned potential relaxed."]}, "run_times": {"this_property": ["Our DFT code, r²SCAN single point with Bader charges (16 atoms, 1,176 k-points): 31 s on 16 vCPUs (Intel Xeon)."]}}